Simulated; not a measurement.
{"material": "P6₃/mmc WSe₂(0001) on P4/nmm LaCuOS(001)", "family": "junctions of semiconductors and insulators", "design": {"substrate": "LaCuOS", "film": "WSe2", "fit": 1}, "method": "One abrupt interface between two stoichiometric slabs in vacuum, at 0 K, with the film strained to the substrate. Indices are on the axes of each space group's standard setting. Each crystal was relaxed beforehand in r²SCAN+rVV10 in VASP. The learned potential PET-MAD ranked its faces and endings, and with D3 chose the arrangement, and but for magnetic metals and some other magnets set the film's thinning and inner displacements and each slab's far face, which DFT holds as they are. r²SCAN+rVV10 in our DFT code (PAW, 480 eV, dipole correction) relaxed up to 6 Å on each side of the interface, and the same atoms of each slab alone, for up to three pairs of endings. The values are those of the pair with the highest work of separation less the cost of its two cuts, which is the potential's less what the bare slabs gain in DFT. Band edges are those of the unstrained bulk crystals in HSE06, plus any spin–orbit shift from r²SCAN in VASP, lined up by the atoms' potentials in each slab's middle, and followed to the interface along any field there.", "check_against_measurements": {"summary": "The valence offsets were compared with published measurements on 103 pairs, whatever face was measured, and the conduction offsets on 40, many of them derived from measured gaps. They were 0.91 and 0.93 eV off (root mean square). Half of the valence offsets were within 0.38 eV, but 19 missed by over 1 eV, and the worst by 3.9 eV. Sorted afterwards, those with a face that is said to be made neutral by a partly filled plane, or with a warning of a field, did no better than predicting no change, and those with a gap of over 6 eV were about 1.2 eV off. The work and the dipole are unchecked. About a fifth of the library was added after this comparison: most of its magnets, ordered alloys and semimetals, every crystal of over 24 atoms, and those with Pr, Nd or a noble gas.", "properties": {"valence offset": {"bar": "missed, with a mean error in a change of 0.92 eV, against a bar of 0.35 and 1.76 for predicting no change", "least_change_taken_as_resolved": "0.95 eV"}, "conduction offset": {"bar": "missed, with a mean error in a change of 0.70 eV, against a bar of 0.35 and 1.42 for predicting no change", "least_change_taken_as_resolved": "0.95 eV"}}}, "warnings": ["Nothing tests how far the two crystals would react in time, or whether this interface could be grown. Other faces, endings or oxygen contents can give very different values."], "caution": "Some of these results are doubtful; see the notes after them.", "substrate": {"formula": "LaCuOS", "space_group": "P4/nmm", "lattice_lengths_A": [3.965, 3.965, 8.464], "face": "(001)", "cells_in_the_ending": 1, "outer_planes_before_relaxing": "Cu, S at 1.3 Å, La at 3.0 Å (the cut goes through a plane of Cu₂, and leaves it partly filled, with Cu)", "on_the_relaxed_bare_face": "each element's outermost atom lies at a depth of 0.0 Å for Cu, 0.8 Å for S, 2.5 Å for La and 3.8 Å for O", "hse06_gap_eV": 2.86, "r2scan_rvv10_gap_without_spin_orbit_coupling_eV": 1.91, "spin_orbit_coupling_included": true, "bare_ionisation_energy_eV": 5.01, "bare_electron_affinity_eV": 2.15}, "film": {"formula": "WSe2", "space_group": "P6_3/mmc", "lattice_lengths_A": [3.299, 3.299, 13.083], "face": "(0001)", "cells_in_the_ending": 1, "outer_planes_before_relaxing": "Se, W at 1.7 Å", "on_the_relaxed_bare_face": "each element's outermost atom lies at a depth of 0.0 Å for Se and 1.7 Å for W", "note": "The lattice lengths are the unstrained crystal's, and the bare levels the strained film's.", "hse06_gap_eV": 1.42, "r2scan_rvv10_gap_without_spin_orbit_coupling_eV": 1.12, "spin_orbit_coupling_included": true, "bare_ionisation_energy_eV": 5.12, "bare_electron_affinity_eV": 3.7}, "fit": "5 cells of WSe₂(0001) on 3 of LaCuOS(001), with [1-100] along [110], in 47.2 Å² and 132 atoms; the film is strained by +2.0% and −1.9% in the plane and +0.3% along its normal", "values": {"valence_offset_eV": -0.48, "conduction_offset_eV": -1.92, "work_of_separation_J_per_m2": 0.67, "shortest_distance_across_A": 2.37, "interface_dipole_eV": -0.37, "alignment": "staggered (type II), with the lower conduction edge in WSe₂ and the higher valence edge in LaCuOS"}, "standard_errors": {}, "definitions": {"valence_offset_eV": "The film's valence edge less the substrate's.", "conduction_offset_eV": "The film's conduction edge less the substrate's.", "work_of_separation_J_per_m2": "The energy to part the interface into two relaxed slabs, with the film still strained.", "shortest_distance_across_A": "The shortest distance between an atom of the substrate and one of the film.", "interface_dipole_eV": "How far joining raises the film's levels against the substrate's, from where a common vacuum level puts them."}, "search": ["the learned potential PET-MAD, with D3's dispersion, relaxed 32 placings, and has a work of separation of 0.88 J/m² for this one", "LaCuOS ends, before relaxing and in one cell of its face, in Cu, S at 1.3 Å, La at 3.0 Å (the cut goes through a plane of Cu₂, and leaves it partly filled, with Cu)", "WSe₂ ends, before relaxing and in one cell of its face, in Se, W at 1.7 Å"], "other_endings": [], "bonding": "shortest distance across 2.37 Å (Se–Cu, the film's atom first); contacts within 1.17 times their covalent radii and 0.7 Å of both atoms' shortest: Se–Cu 6.4 per nm² at 2.37–2.56 Å", "structure": {"cell_A": [[3.965, 3.965, 0.0], [-7.929, 3.965, 0.0], [0.0, 0.0, 64.0]], "symbols": "Cu S La O O La S Cu Cu S La O O La S Cu Cu S La O O La S Cu Cu S La O O La S Cu Cu S La O O La S Cu Cu S La O O La S Cu Cu S La O O La S Cu Cu S La O O La S Cu Cu S La O O La S Cu Se W Se Se W Se Se W Se Se W Se Se W Se Se W Se Se W Se Se W Se Se W Se Se W Se Se W Se Se W Se Se W Se Se W Se Se W Se Se W Se Se W Se Se W Se Se W Se Se W Se", "substrate_atoms": 72, "positions_from_the_learned_potential_A": [[-3.97, 3.95, 7.01], [-3.96, 5.94, 7.79], [-1.98, 3.97, 9.54], [-3.96, 3.96, 10.78], [-1.98, 5.95, 10.8], [-3.96, 5.95, 12.06], [-1.98, 3.96, 13.66], [-3.96, 3.96, 15.0], [-1.98, 5.95, 15.0], [-3.96, 5.95, 16.35], [-1.98, 3.96, 17.97], [-3.96, 3.96, 19.24], [-1.98, 5.95, 19.24], [-3.96, 5.95, 20.5], [-1.98, 3.96, 22.12], [-3.96, 3.96, 23.47], [-1.98, 5.95, 23.47], [-3.96, 5.95, 24.82], [-1.99, 3.96, 26.45], [-3.97, 3.97, 27.69], [-1.99, 5.95, 27.72], [-3.97, 5.94, 28.99], [-2.01, 3.94, 30.59], [-1.9, 5.92, 31.6], [-3.97, 7.92, 7.01], [0.0, 1.97, 7.79], [-5.94, 3.97, 9.54], [-7.93, 3.96, 10.78], [-5.95, 5.95, 10.8], [0.0, 1.98, 12.06], [-5.95, 3.96, 13.66], [0.0, 0.0, 15.0], [1.98, 1.98, 15.0], [-0.0, 1.98, 16.35], [-5.95, 3.96, 17.97], [0.0, 0.0, 19.24], [1.98, 1.98, 19.24], [-0.0, 1.98, 20.5], [-5.95, 3.96, 22.12], [0.0, 0.0, 23.47], [1.98, 1.98, 23.47], [-0.0, 1.98, 24.82], [-5.95, 3.96, 26.46], [-3.96, 7.92, 27.68], [-5.94, 5.94, 27.72], [-0.01, 1.98, 28.97], [-5.95, 3.96, 30.67], [1.9, 2.0, 31.59], [-0.01, 3.95, 7.01], [0.0, 5.94, 7.79], [1.98, 3.97, 9.54], [0.0, 3.96, 10.78], [-1.98, 1.98, 10.8], [-3.96, 1.98, 12.06], [1.98, 3.96, 13.66], [-0.0, 3.96, 15.0], [-1.98, 1.98, 15.0], [-3.96, 1.98, 16.35], [1.98, 3.96, 17.97], [-0.0, 3.96, 19.24], [-1.98, 1.98, 19.24], [-3.96, 1.98, 20.5], [1.98, 3.96, 22.12], [-0.0, 3.96, 23.47], [-1.98, 1.98, 23.47], [-3.96, 1.98, 24.82], [1.98, 3.95, 26.46], [-0.0, 3.96, 27.67], [-1.98, 1.98, 27.7], [0.0, 5.94, 28.97], [1.99, 3.97, 30.57], [-1.98, 1.97, 31.57], [-0.14, 1.39, 56.99], [-6.23, 4.82, 55.33], [-0.14, 1.4, 53.67], [-6.23, 4.81, 50.35], [-0.14, 1.38, 48.68], [-6.23, 4.81, 47.02], [-0.15, 1.38, 43.79], [-6.23, 4.81, 42.12], [-0.15, 1.38, 40.45], [-3.58, 7.49, 37.26], [2.52, 4.04, 35.59], [-3.57, 7.48, 33.93], [-2.52, 3.77, 56.99], [-0.68, 3.24, 55.33], [-2.52, 3.77, 53.67], [-0.68, 3.22, 50.35], [-2.52, 3.76, 48.68], [-0.68, 3.22, 47.02], [-2.53, 3.76, 43.79], [-0.68, 3.22, 42.12], [-2.53, 3.76, 40.45], [-1.98, 1.94, 37.24], [-3.83, 2.49, 35.6], [-1.99, 1.93, 33.96], [0.66, 4.57, 56.99], [2.5, 4.03, 55.33], [0.66, 4.57, 53.67], [2.49, 4.02, 50.35], [0.65, 4.56, 48.68], [2.49, 4.02, 47.02], [0.65, 4.56, 43.79], [2.49, 4.02, 42.12], [0.65, 4.55, 40.45], [1.18, 2.73, 37.25], [-0.65, 3.28, 35.58], [1.2, 2.7, 33.93], [-4.89, 6.15, 56.99], [-3.05, 5.61, 55.33], [-4.89, 6.15, 53.67], [-3.06, 5.6, 50.35], [-4.9, 6.14, 48.68], [-3.06, 5.6, 47.02], [-4.9, 6.14, 43.79], [-3.06, 5.6, 42.12], [-4.9, 6.14, 40.45], [-4.36, 4.32, 37.27], [-6.2, 4.84, 35.6], [-4.36, 4.33, 33.94], [-5.69, 2.98, 56.99], [-3.85, 2.44, 55.33], [-5.69, 2.98, 53.67], [-3.85, 2.43, 50.35], [-5.69, 2.97, 48.68], [-3.85, 2.43, 47.02], [-5.7, 2.97, 43.79], [-3.86, 2.43, 42.12], [-5.7, 2.97, 40.45], [-1.19, 5.11, 37.25], [-3.04, 5.65, 35.6], [-1.19, 5.14, 33.94]], "relaxed_positions_A": [[-3.97, 3.95, 7.01], [-3.96, 5.94, 7.79], [-1.98, 3.97, 9.54], [-3.96, 3.96, 10.78], [-1.98, 5.95, 10.8], [-3.96, 5.95, 12.06], [-1.98, 3.96, 13.66], [-3.96, 3.96, 15.0], [-1.98, 5.95, 15.0], [-3.96, 5.95, 16.35], [-1.98, 3.96, 17.97], [-3.96, 3.96, 19.24], [-1.98, 5.95, 19.24], [-3.96, 5.95, 20.5], [-1.98, 3.96, 22.12], [-3.96, 3.96, 23.47], [-1.98, 5.95, 23.47], [-3.96, 5.95, 24.82], [-1.98, 3.97, 26.43], [-3.97, 3.97, 27.69], [-1.98, 5.95, 27.71], [-3.96, 5.95, 28.98], [-1.99, 3.94, 30.62], [-1.87, 5.91, 31.62], [-3.97, 7.92, 7.01], [0.0, 1.97, 7.79], [-5.94, 3.97, 9.54], [-7.93, 3.96, 10.78], [-5.95, 5.95, 10.8], [0.0, 1.98, 12.06], [-5.95, 3.96, 13.66], [0.0, 0.0, 15.0], [1.98, 1.98, 15.0], [0.0, 1.98, 16.35], [-5.95, 3.96, 17.97], [0.0, 0.0, 19.24], [1.98, 1.98, 19.24], [0.0, 1.98, 20.5], [-5.95, 3.96, 22.12], [0.0, 0.0, 23.47], [1.98, 1.98, 23.47], [0.0, 1.98, 24.82], [-5.94, 3.97, 26.43], [-3.96, 7.93, 27.69], [-5.94, 5.94, 27.71], [-0.01, 1.98, 28.95], [-5.94, 3.97, 30.75], [1.9, 2.03, 31.61], [-0.01, 3.95, 7.01], [0.0, 5.94, 7.79], [1.98, 3.97, 9.54], [0.0, 3.96, 10.78], [-1.98, 1.98, 10.8], [-3.96, 1.98, 12.06], [1.98, 3.96, 13.66], [0.0, 3.96, 15.0], [-1.98, 1.98, 15.0], [-3.96, 1.98, 16.35], [1.98, 3.96, 17.97], [0.0, 3.96, 19.24], [-1.98, 1.98, 19.24], [-3.96, 1.98, 20.5], [1.98, 3.96, 22.12], [0.0, 3.96, 23.47], [-1.98, 1.98, 23.47], [-3.96, 1.98, 24.82], [1.99, 3.96, 26.43], [0.0, 3.96, 27.67], [-1.98, 1.98, 27.68], [0.01, 5.95, 28.95], [2.01, 3.99, 30.61], [-1.98, 1.98, 31.61], [-0.18, 1.36, 57.18], [-6.27, 4.78, 55.52], [-0.18, 1.36, 53.86], [-6.27, 4.77, 50.54], [-0.18, 1.35, 48.87], [-6.27, 4.77, 47.21], [-0.19, 1.35, 43.98], [-6.27, 4.77, 42.31], [-0.19, 1.35, 40.64], [-3.59, 7.48, 37.31], [2.52, 4.04, 35.63], [-3.58, 7.47, 33.96], [-2.56, 3.74, 57.18], [-0.72, 3.2, 55.52], [-2.56, 3.74, 53.86], [-0.72, 3.19, 50.54], [-2.56, 3.73, 48.87], [-0.72, 3.19, 47.21], [-2.57, 3.73, 43.98], [-0.72, 3.19, 42.31], [-2.57, 3.72, 40.64], [-1.98, 1.93, 37.29], [-3.84, 2.49, 35.65], [-2.0, 1.93, 33.98], [0.62, 4.53, 57.18], [2.45, 3.99, 55.52], [0.62, 4.53, 53.86], [2.45, 3.98, 50.54], [0.61, 4.52, 48.87], [2.45, 3.98, 47.21], [0.6, 4.52, 43.98], [2.45, 3.98, 42.31], [0.61, 4.52, 40.64], [1.17, 2.72, 37.29], [-0.66, 3.27, 35.62], [1.19, 2.69, 33.95], [-4.93, 6.12, 57.18], [-3.1, 5.58, 55.52], [-4.94, 6.12, 53.86], [-3.1, 5.57, 50.54], [-4.94, 6.11, 48.87], [-3.1, 5.57, 47.21], [-4.95, 6.1, 43.98], [-3.1, 5.57, 42.31], [-4.94, 6.1, 40.64], [-4.37, 4.31, 37.32], [-6.21, 4.83, 35.64], [-4.36, 4.32, 33.97], [-5.73, 2.94, 57.18], [-3.89, 2.41, 55.52], [-5.73, 2.94, 53.86], [-3.89, 2.4, 50.54], [-5.73, 2.93, 48.87], [-3.89, 2.4, 47.21], [-5.74, 2.93, 43.98], [-3.9, 2.39, 42.31], [-5.74, 2.93, 40.64], [-1.2, 5.1, 37.3], [-3.05, 5.65, 35.65], [-1.21, 5.14, 33.97]], "largest_force_eV_per_A": 0.027}, "notes_on_the_results": {"warnings": ["LaCuOS's bare levels, and so the dipole, are those of its partly filled plane, and may be far from a real surface's. So may the line-up, where the crystals hardly bond.", "The joined cell has rearranged, moving an atom of Se in WSe₂ by 1.8 Å, and another search could end elsewhere.", "Alone, the slab of WSe₂ has rearranged, moving an atom of Se by 1.8 Å, much as in the joined cell. Its bare levels are that slab's, and the work is measured against it."]}, "run_times": ["structure search with the learned potential PET-MAD and D3 (132 atoms): 162 s on 16 vCPUs (AMD EPYC).", "r²SCAN+rVV10 potentials and edges of a bulk crystal in our DFT code, 2 runs (6 to 8 atoms): 4 to 6 s each on 16 vCPUs (AMD EPYC).", "HSE06 band edges of a bulk crystal in our DFT code, 2 runs (6 to 8 atoms): 9 to 15 s each on 16 vCPUs (AMD EPYC).", "r²SCAN+rVV10 relaxation of a slab in our DFT code, 3 runs (60 to 132 atoms): 66 to 579 s each on 16 vCPUs (AMD EPYC).", "r²SCAN+rVV10 single point of a slab in our DFT code, 3 runs (60 to 132 atoms): 67 to 328 s each on 16 vCPUs (AMD EPYC, Intel Xeon)."]}